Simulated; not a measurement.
{"formula": "RbAuPaTe3", "space_group": "Cmcm", "property": "Bader charges", "method": {"name": "r²SCAN+rVV10, with Bader's analysis of the density", "program": "our DFT code", "known_error": "In our tests on over 100 crystals, our DFT code's and VASP's mean charges of an element differed by 0.01 e in the median, and by about 0.3 e at most, in perchlorates, where our DFT code's match a calculation with all the electrons."}, "notes": ["Sites are numbered by element in the order of the structure's list, and are given only where an element's atoms differ by 0.05 e or more.", "A Bader charge is not an oxidation state: in a salt it's usually smaller, and in an alloy it also counts how the atoms share the space.", "Our own script averages the atoms' charges, and gives any maximum of the density on a bond between two like atoms of a non-metal or metalloid to those atoms.", "The values leave out spin–orbit coupling.", "The remaining notes are on the crystal's structure and ground state.", "Few compounds of Pa have been made, so a missing competing phase is likelier than usual.", "A partly filled 5f shell has several states in r²SCAN, and a calculation can end in one that is up to 0.1 eV per atom above the lowest, with another gap and another ranking of the magnetic orders.", "With moments on an open 5f shell, the gap in r²SCAN+rVV10 was typically one to two thirds of HSE06's in our tests, both without spin–orbit coupling, which may narrow them.", "With spin–orbit coupling a gap in r²SCAN+rVV10 is usually too narrow, so it needn't be nearer the real one than the gap without.", "r²SCAN+rVV10 can choose the wrong magnetic order, or give one to a crystal that really has none."], "caution": "The crystal's structure or ground state is in some doubt; see the notes after the results.", "values": {"mean_charges_e": {"Rb": 0.79, "Au": -0.41, "Pa": 1.91, "Te": -0.76}, "charges_of_unlike_sites_e": {"Te1": -0.66, "Te2": -0.82}, "mean_basin_volumes_Å3": {"Rb": 28.2, "Au": 26.3, "Pa": 22.7, "Te": 41.7}}, "structure": {"cell": {"a": 4.435, "b": 15.92, "c": 11.471}, "sites": [["Rb", "4c", 0, 0.2469, 0.25], ["Au", "4c", 0, 0.5367, 0.25], ["Pa", "4a", 0, 0, 0], ["Te", "4c", 0, 0.9285, 0.25], ["Te", "8f", 0, 0.3676, 0.5501]], "relaxed_in": "r²SCAN+rVV10", "starting_structure": "a guess, made by putting other elements into another crystal's structure, and relaxing or resizing it with learned potentials"}, "ground_state": {"method": "r²SCAN+rVV10", "program": "our DFT code", "energy_above_hull_meV_per_atom": 0, "magnetic_order": "antiferromagnetic"}, "notes_on_the_results": {"notes": ["The remaining notes are on the crystal's structure and ground state.", "The ground state's moments on protactinium are the spins alone, without the orbital moments that spin–orbit coupling brings. The real moments on protactinium, and their order, may be quite different, or they may vanish.", "The ground state's band edges weren't searched for again with spin–orbit coupling, so its gap with that may be too wide."]}, "run_times": {"this_property": ["Our DFT code, r²SCAN+rVV10 single point with Bader charges (24 atoms, 60 k-points, spin-polarised): 20 min on 32 vCPUs (Intel Xeon)."]}}